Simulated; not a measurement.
{"film": "amorphous In–Si oxide (In:Si = 14:1)", "defect": "an oxygen vacancy", "series": "Oxygen vacancies in amorphous In–Si oxide (In:Si = 14:1), from site to site", "method": "Plane-wave PAW DFT in our DFT code, at the one k-point (¼, ¼, ¼) and at the film's own fixed lattice. r²SCAN found the structures, with the middle of a smooth cutoff at 330 eV in the searches and then at 540 eV. HSE06, DD-PBE0 and HISS are single points at those structures, at 510 eV. DD-PBE0 has 1/ε∞ = 0.252 of exact exchange, by the film's calculated ε∞, and HISS is a double range-separated hybrid. An even number of electrons was relaxed without spin, and then tested for a lower magnetic state in r²SCAN, but in the hybrids only at saddles with a narrow gap. \"HSE06, relaxed\" is no single point, but has each structure converged again in HSE06. At each charge DFT relaxed starting structures about the site, and for a full shell that stayed there a learned potential proposed more. The lowest form at the site was taken, which needn't be the lowest in the cell. Where hops were searched, it then settled, step by step, into any lower minimum that it reaches with its electrons kept, either over less than 0.2 eV or, if that minimum is no hop away, by a way no higher than its lowest hop. Values are for the settled form unless they say otherwise. A vacancy lies at that O site of the perfect film which is left over when all O are matched to those by the least movement, so it can move while trapped electrons stay on some of the same metals. An ionised one often settles at another site, and its main level then includes that move. Annealing, which wasn't done, would let an ionised one find lower sites and the glass close up further about it, and so raise its levels. Where no other start held two electrons, some moved metals or an O by 1 to 3 Å to make room for them, and how fast such a form arises is unknown. A hop moves an O or H by over 1.5 Å to another site, or changes what an H is bonded to. It keeps any trapped electrons at every minimum and saddle on its way, and in r²SCAN has a barrier back of at least 0.15 eV. Its barrier is r²SCAN's highest saddle over the start, with no zero-point energy or correction for images. Where it has several, those within 0.1 eV of that one were tested too, and some lower ones, as where its prefactor is large. Its rate adds the waiting time over any of them that lengthens the wait by a quarter or more in some method. An untested one may still be the slowest. A rate is along that one way, and counts no time in any minimum but the start. A hop's end may fall further. A single hop may be undone, so these aren't the activation energies of diffusion. Climbing-image nudged elastic bands (NEBs) ran towards the likeliest neighbouring minima. A saddle was sought at each hump, and any that converged was relaxed down both sides, until saddles, or NEBs with no hump, joined the two ends, or a few rounds had run. The lowest hops found are given, with each sort of end in turn. Rates are from harmonic transition-state theory with quantum modes and no thermal expansion, times Skodje and Truhlar's tunnelling factor for a parabolic barrier. A prefactor is one saddle's rate divided by exp(−barrier/kT), so it includes the zero-point energy, which the barrier leaves out. Every method's rate has r²SCAN's prefactor, in which any other mode within 15 cm⁻¹ of zero counts as 15. The modes are the whole cell's, at the lower cutoff. Structures and charges are r²SCAN's. A metal counts as bonded to O and to H within 2.65 and 2.45 Å for In and 2.15 and 1.95 Å for Si. A bond to O is broken or made if it passes that by 0.15 Å on both sides. Coordinates are in Å from the O, the vacant site, the H or the middle of two H.", "film's_making": "The film is modelled by 6 cubic and periodic cells of 152 atoms, with no surface and no hydrogen of their own. They're fully oxidised (In at +3, Si at +4), so no cation dopes them, and they have no carriers. A learned potential cooled each from a melt, at 30 K/ps from 1,900 to 700 K, at no pressure. Its cations began mixed at random, and cells so small can't show whether they would separate. 1 more of this film's cells was dropped for beginning to crystallise. r²SCAN relaxed the cells to zero pressure, though a cube keeps a shear stress, mostly of 1 to 2 GPa, and aged them: it put a vacancy (neutral, and +2) or a proton at each O, or a hydride beside each metal atom, relaxed, undid that and relaxed again, and kept forms that were over 0.04 eV lower with no O–O or metal–metal bond. A wider search can still find lower ones. A sputtered or ALD film isn't made so, and its structure may differ.", "known_errors": "A random sample of defects was repeated, across some tens of amorphous oxides of In or Sn with various other cations. At the same structures, 55 r²SCAN barriers differed in VASP by 0.04 eV (root mean square; 5% of their mean). Against the RPA at the same structures, 227 barriers differed by 14% of their mean in r²SCAN, 8% in HSE06, 7% in DD-PBE0 and 18% in HISS (root mean squares). On average r²SCAN's were 7% lower, and HISS's 7% higher. The following tests are of the same methods in amorphous In–Ga–Zn oxides, and not in this film. At 34 sites r²SCAN's search was repeated with twice the effort and another seed. Of their 50 lowest barriers, 37 stayed within 0.05 eV. The rest moved by a median of 24%, and three several-fold, mostly as the defect began in another form. At the full cutoff and with opposite finite differences, 12 hops' r²SCAN prefactors moved by 0.08 of a decade (root mean square; 20%), but the harmonic approximation itself wasn't tested. Converged again in cells eight times as large, in r²SCAN at the lower cutoff, 61 barriers moved by 0.10 eV (root mean square; 12% of their mean), and most where the defect rearranges the film widely. Nine more had saddles whose filled level lay over r²SCAN's conduction edge or within 0.3 eV of it, and at least four of those ionised. Even with their electrons kept at the defect, the nine fell by 25% on average (17% in HSE06 at those structures), and two by over 75%. ", "lab_check": "Nothing that this method gives for defects in this film has been checked against measurements. Against six measured amorphous oxides with Sn or Mg, HSE06's gaps were on average 31% too narrow, and HISS's and DD-PBE0's 12 and 15% off (root mean squares). What follows is of the same method in oxides of In, Ga and Zn alone. We found no measured barrier or rate that is known to be this defect's, so these values are unchecked. Models of films' anneals and transistors' drift that were built on like calculations have missed their tests against measurements.", "cell": {"atoms": "In56 Si4 O92", "side_Å": 12.58, "film's_density_g/cm³": 6.66}, "site": "cell 4, site 97 (In4), an O that was chosen at random, apart from its cell's others", "charges": [{"charge": "+2", "start": {"vacant_O_site_in_the_perfect_film": {"its_metals_(and_how_many_O_each_has)": "In at 2.07 Å (5 O), In at 2.09 Å (6 O), In at 2.20 Å (6 O), In at 2.46 Å (6 O)", "Bader_charge_e": -1.29, "electron's_potential_energy_over_the_mean_at_O_eV": 0.5}}, "search": "11 relaxations at neighbouring places, 12 NEBs and 9 saddles", "hops": [{"hop": "the vacancy moves", "saddles_on_the_way": 2, "at_the_highest": "a rearrangement on the way", "film's_change": {"furthest_move": "O by 1.90 Å", "move_over_0.5_Å": "5 O and 2 In", "bonds_broken": "6 In–O", "bonds_made": "4 In–O"}, "saddle": {"its_unstable_mode_moves_most": "O", "moving_O's_metals": "In at 2.08 Å (5 O), In at 2.12 Å (5 O), In at 2.55 Å (6 O)", "atoms_within_3.5_Å_of_the_moving_O_xyz": "O 0.00 0.00 0.00; In 0.64 -1.84 0.74; In -1.06 1.84 -0.08; In 1.85 1.07 1.39; O 2.06 1.47 -0.70; In -0.01 -1.22 -2.49; O -2.74 0.65 0.15; O 0.04 2.36 1.76; O 1.06 -2.50 -1.19; O 2.72 -0.93 0.87; O -1.39 -2.67 0.47; In -2.82 -1.41 -0.39; O -2.06 -1.00 -2.29; O 1.36 0.08 3.13; O -0.28 3.01 -1.64; O 1.97 -0.28 -2.84", "imaginary_wavenumber_cm⁻¹": 117}, "end": {"metals_about_the_emptied_site": "In4"}, "end_over_the_start_eV": {"r²SCAN": -0.16, "HSE06": -0.25, "DD-PBE0": -0.26, "HISS": -0.34, "HSE06, relaxed": -0.23}, "barrier_eV": {"r²SCAN": 0.22, "HSE06": 0.06, "DD-PBE0": 0.06, "HISS": -0.1, "HSE06, relaxed": 0.07}, "barrier's_range_across_methods": {"eV": 0.32, "percent_of_their_mean": 513}, "zero-point_change_eV": 0.04, "other_saddles_that_slow_it": [{"over_r²SCAN's_highest_eV": {"r²SCAN": -0.15, "HSE06": -0.03, "DD-PBE0": -0.03, "HISS": 0.11}, "imaginary_wavenumber_cm⁻¹": 22, "zero-point_change_eV": 0.0, "prefactor_THz": {"100 °C": 5.7, "250 °C": 6.0, "400 °C": 6.1}}], "rates": {"100 °C": {"prefactor_THz": 0.71, "log10_of_the_rate_per_second": {"r²SCAN": 8.9, "HSE06, relaxed": 10.9}, "range_in_decades": 2.0}, "250 °C": {"prefactor_THz": 0.89, "log10_of_the_rate_per_second": {"r²SCAN": 9.8}}, "400 °C": {"prefactor_THz": 0.97, "log10_of_the_rate_per_second": {"r²SCAN": 10.3}}}, "notes": ["No rate is given where the highest saddle counted, with its zero-point energy, is under 2kT, or where it would pass kT/h, as the theory then fails.", "Its rates count the other saddle given too, while the barrier and the prefactor beside them are those of r²SCAN's highest alone. A height over it is from single points at both saddles, as the search left them, with spin tested only at a narrow gap. Relaxed HSE06 takes HSE06's."]}, {"hop": "the vacancy moves", "saddles_on_the_way": 1, "film's_change": {"furthest_move": "O by 2.10 Å", "move_over_0.5_Å": "5 O", "bonds_broken": "6 In–O", "bonds_made": "4 In–O"}, "saddle": {"its_unstable_mode_moves_most": "O", "moving_O's_metals": "In at 2.05 Å (5 O), In at 2.06 Å (5 O), In at 2.48 Å (6 O)", "atoms_within_3.5_Å_of_the_moving_O_xyz": "O 0.00 0.00 0.00; In -0.58 -0.23 -1.95; In 0.24 -0.85 1.87; In -0.74 2.21 0.84; In 2.57 0.58 -0.31; O 1.30 2.31 -0.01; O 1.55 0.37 -2.31; O -0.15 1.07 2.64; O -1.68 -1.88 1.34; O 2.33 -0.01 1.78; O -2.62 -0.29 -1.58; In -3.14 -0.63 0.40; O -2.79 1.51 0.87", "imaginary_wavenumber_cm⁻¹": 102}, "end": {"metals_about_the_emptied_site": "In3"}, "end_over_the_start_eV": {"r²SCAN": 0.81, "HSE06": 0.81, "DD-PBE0": 0.81, "HISS": 0.81, "HSE06, relaxed": 0.79}, "barrier_eV": {"r²SCAN": 1.06, "HSE06": 1.0, "DD-PBE0": 1.0, "HISS": 0.92, "HSE06, relaxed": 1.01}, "barrier's_range_across_methods": {"eV": 0.13, "percent_of_their_mean": 13}, "zero-point_change_eV": 0.03, "rates": {"100 °C": {"prefactor_THz": 0.25, "log10_of_the_rate_per_second": {"r²SCAN": -2.9, "HSE06": -2.1, "DD-PBE0": -2.1, "HISS": -1.1, "HSE06, relaxed": -2.3}, "range_in_decades": 1.8}, "250 °C": {"prefactor_THz": 0.29, "log10_of_the_rate_per_second": {"r²SCAN": 1.3, "HSE06": 1.8, "DD-PBE0": 1.9, "HISS": 2.6, "HSE06, relaxed": 1.7}, "range_in_decades": 1.3}, "400 °C": {"prefactor_THz": 0.3, "log10_of_the_rate_per_second": {"r²SCAN": 3.6, "HSE06": 4.0, "DD-PBE0": 4.0, "HISS": 4.6, "HSE06, relaxed": 3.9}, "range_in_decades": 1.0}}}, {"hop": "the vacancy moves", "saddles_on_the_way": 2, "film's_change": {"furthest_move": "O by 1.98 Å", "move_over_0.5_Å": "3 O and 1 In", "bonds_broken": "5 In–O", "bonds_made": "3 In–O"}, "saddle": {"its_unstable_mode_moves_most": "O", "moving_O's_metals": "In at 2.06 Å (6 O), In at 2.11 Å (5 O)", "atoms_within_3.5_Å_of_the_moving_O_xyz": "O 0.00 0.00 0.00; In 1.76 1.06 0.12; In 0.42 -2.06 0.06; O 2.36 -1.02 -0.73; O 0.51 2.27 1.45; O -1.68 -2.22 0.35; In -0.86 1.14 -2.47; O -2.39 1.33 -0.95; In -0.28 0.88 2.80; O 0.21 2.64 -1.32; In -1.32 2.66 0.22; In -2.85 -0.91 -0.81; O -1.52 -1.05 -2.57; O 2.70 0.38 2.03; In 1.81 -0.99 -2.76; O -2.02 -0.26 2.84", "imaginary_wavenumber_cm⁻¹": 133}, "end": {"metals_about_the_emptied_site": "In3"}, "end_over_the_start_eV": {"r²SCAN": 0.79, "HSE06": 0.74, "DD-PBE0": 0.75, "HISS": 0.77, "HSE06, relaxed": 0.68}, "barrier_eV": {"r²SCAN": 1.14, "HSE06": 1.09, "DD-PBE0": 1.1, "HISS": 1.14, "HSE06, relaxed": 0.99}, "barrier's_range_across_methods": {"eV": 0.15, "percent_of_their_mean": 14}, "zero-point_change_eV": 0.02, "rates": {"100 °C": {"prefactor_THz": 7.8, "log10_of_the_rate_per_second": {"r²SCAN": -2.6, "HSE06": -1.9, "DD-PBE0": -1.9, "HISS": -2.4, "HSE06, relaxed": -0.5}, "range_in_decades": 2.1}, "250 °C": {"prefactor_THz": 8.8, "log10_of_the_rate_per_second": {"r²SCAN": 1.9, "HSE06": 2.4, "DD-PBE0": 2.4, "HISS": 2.0, "HSE06, relaxed": 3.4}, "range_in_decades": 1.5}, "400 °C": {"prefactor_THz": 9.2, "log10_of_the_rate_per_second": {"r²SCAN": 4.4, "HSE06": 4.8, "DD-PBE0": 4.8, "HISS": 4.5, "HSE06, relaxed": 5.5}, "range_in_decades": 1.1}}}]}], "note_on_the_runs": "A run of rough relaxations has up to four, with the time of all and the steps of the longest.", "run_times": ["rough r²SCAN relaxations of a search, in our DFT code, 3 runs (151 atoms): 405 to 540 s each on 4 vCPUs (AMD EPYC).", "rough r²SCAN bands, with their saddles and descents, in our DFT code, 12 runs (151 atoms): 171 to 1,718 s each on 4 vCPUs (AMD EPYC, Intel Xeon).", "r²SCAN saddle search and single point, in our DFT code, 3 runs (151 atoms): 402 to 450 s each on 8 vCPUs (Intel Xeon).", "single points in HSE06, DD-PBE0, HISS, with the search for lower states, in our DFT code, 6 runs (151 atoms): 36 to 49 s each on one H100.", "HSE06 saddle search and single point, in our DFT code, 3 runs (151 atoms): 28 to 39 s each on one H100.", "r²SCAN relaxation and single point, in our DFT code, 3 runs (151 atoms): 401 to 761 s each on 8 vCPUs (Intel Xeon).", "HSE06 relaxation and single point, in our DFT code, 3 runs (151 atoms): 21 to 25 s each on one H100.", "the whole cell's rough r²SCAN force constants, by finite differences, in our DFT code, 5 runs (151 atoms): 134 to 183 s each on one H100.", "single points in r²SCAN, HSE06, DD-PBE0, HISS, with the search for lower states, in our DFT code, 2 runs (151 atoms): 37 s each on one H100."]}